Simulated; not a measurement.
{"material": "amorphous Al₄₈Si₄₅Y₇ oxide", "family": "silicate, aluminate and oxynitride glasses", "design": {"Al": 48, "Mg": 0, "Sr": 0, "La": 0, "Y": 7, "Sc": 0, "Ta": 0, "Ti": 0, "nitrogen": 0}, "nominal_atomic_percent": {"Al": 17.61, "Si": 16.51, "Y": 2.57, "O": 63.3}, "method": "One small cell of this glass, which a learned potential quenched from the melt. r²SCAN in the DFT code relaxed the atoms without spin, in a cell whose volume the potential had set, and HSE06 was run on the result. A gap lies between a cell's highest filled and lowest empty levels at Γ, so tail and defect states count. The formation energy is from the elements' crystals and O₂ and N₂ molecules, with no correction. The quench is many orders of magnitude faster than any real melt's, and the glass has no hydrogen or pores, so a deposited film may be denser or lighter. This composition may crystallise or unmix when it is really melted.", "check_against_measurements": "None of these values has been checked against measurements.", "atoms_in_the_cell": {"Al": 14, "O": 50, "Si": 13, "Y": 2}, "shows_crystalline_order": false, "formation_energy_ev_per_atom": -3.046, "r2scan_gap_ev": 4.403, "hse06_gap_ev": 5.517, "relaxation": {"converged": true, "steps": 6, "energy_change_ev": -0.126, "largest_force_left_ev_per_angstrom": 0.04}, "structure_from_the_learned_potential": {"cubic_cell_side_angstrom": 10.202, "positions_angstrom": {"Al": [[8.67, 1.939, 7.574], [9.013, 1.062, 0.291], [3.678, 2.315, 0.407], [4.808, 3.359, 2.738], [3.631, 9.696, 8.752], [1.914, 0.422, 1.249], [7.453, 5.627, 7.702], [10.149, 8.815, 1.54], [2.801, 7.812, 2.374], [10.15, 6.789, 6.986], [2.894, 5.43, 1.385], [5.087, 7.144, 0.017], [5.013, 9.389, 3.786], [1.645, 6.068, 4.509]], "O": [[3.252, 0.412, 0.044], [8.415, 8.477, 5.348], [1.421, 6.314, 7.702], [9.329, 7.997, 7.785], [1.992, 6.199, 2.792], [9.17, 0.35, 7.189], [1.949, 5.357, 10.16], [5.17, 5.427, 9.899], [3.132, 5.926, 5.42], [6.192, 4.411, 7.687], [7.059, 1.811, 8.168], [3.599, 3.863, 1.566], [3.704, 3.063, 4.134], [9.355, 7.497, 0.816], [0.471, 7.21, 5.27], [5.989, 9.777, 2.405], [5.73, 8.496, 5.122], [2.336, 1.471, 5.559], [2.673, 9.271, 7.167], [8.157, 5.857, 9.257], [3.88, 6.933, 1.306], [8.778, 9.797, 9.632], [5.945, 0.245, 10.035], [1.745, 8.808, 1.433], [1.465, 1.154, 7.901], [0.66, 9.758, 5.541], [4.724, 0.466, 7.811], [1.823, 2.326, 0.17], [6.961, 9.346, 7.845], [9.653, 2.259, 9.188], [3.616, 5.055, 7.911], [0.142, 0.418, 1.207], [6.144, 4.282, 3.22], [3.52, 8.488, 3.746], [7.972, 5.499, 1.734], [1.48, 3.712, 8.099], [7.691, 1.442, 1.332], [4.394, 2.954, 9.16], [5.089, 1.948, 1.626], [4.289, 8.027, 8.869], [8.632, 4.463, 4.119], [9.912, 8.789, 3.245], [8.986, 5.467, 6.612], [0.847, 4.547, 5.143], [6.691, 7.519, 0.501], [6.616, 6.813, 6.663], [9.218, 2.941, 6.289], [4.572, 0.707, 4.45], [7.16, 6.58, 4.033], [2.46, 1.145, 2.765]], "Si": [[6.233, 0.746, 1.346], [8.041, 6.618, 0.498], [3.223, 1.46, 4.129], [1.721, 0.25, 6.545], [8.591, 9.366, 8.103], [7.457, 5.194, 3.222], [6.195, 0.486, 8.427], [9.438, 4.289, 5.489], [2.078, 5.197, 8.612], [7.057, 7.587, 5.289], [9.943, 8.659, 4.799], [4.981, 4.373, 8.728], [1.09, 2.341, 8.942]], "Y": [[4.192, 7.508, 6.605], [2.833, 3.823, 6.034]]}}, "structure_relaxed_by_dft": {"cubic_cell_side_angstrom": 10.202, "positions_angstrom": {"Al": [[8.673, 1.922, 7.585], [8.994, 1.079, 0.317], [3.669, 2.321, 0.41], [4.821, 3.358, 2.725], [3.653, 9.708, 8.755], [1.897, 0.405, 1.268], [7.439, 5.624, 7.704], [10.136, 8.805, 1.519], [2.817, 7.823, 2.404], [10.158, 6.796, 6.989], [2.932, 5.46, 1.37], [5.099, 7.161, 0.001], [5.006, 9.383, 3.799], [1.629, 6.064, 4.487]], "O": [[3.222, 0.408, 0.041], [8.425, 8.458, 5.38], [1.444, 6.298, 7.658], [9.377, 7.998, 7.843], [2.001, 6.213, 2.781], [9.201, 0.342, 7.205], [2.01, 5.417, 10.128], [5.161, 5.444, 9.873], [3.125, 5.902, 5.383], [6.198, 4.386, 7.669], [7.089, 1.777, 8.228], [3.602, 3.88, 1.572], [3.708, 3.052, 4.136], [9.377, 7.464, 0.793], [0.493, 7.228, 5.27], [5.923, 9.746, 2.384], [5.745, 8.497, 5.129], [2.329, 1.48, 5.55], [2.642, 9.304, 7.177], [8.138, 5.829, 9.258], [3.912, 6.97, 1.329], [8.771, 9.81, 9.666], [5.895, 0.211, 10.032], [1.745, 8.803, 1.464], [1.453, 1.189, 7.888], [0.67, 9.774, 5.496], [4.745, 0.44, 7.776], [1.827, 2.354, 0.161], [6.995, 9.331, 7.869], [9.65, 2.254, 9.191], [3.632, 5.042, 7.87], [0.135, 0.425, 1.226], [6.13, 4.295, 3.235], [3.51, 8.46, 3.819], [7.95, 5.499, 1.729], [1.482, 3.731, 8.101], [7.657, 1.423, 1.348], [4.395, 2.965, 9.172], [5.068, 1.939, 1.626], [4.274, 8.026, 8.845], [8.62, 4.447, 4.119], [9.883, 8.758, 3.233], [8.978, 5.486, 6.599], [0.836, 4.554, 5.143], [6.707, 7.524, 0.477], [6.594, 6.801, 6.663], [9.209, 2.951, 6.311], [4.572, 0.695, 4.48], [7.181, 6.586, 4.037], [2.493, 1.116, 2.764]], "Si": [[6.208, 0.722, 1.335], [8.043, 6.613, 0.49], [3.236, 1.451, 4.135], [1.689, 0.275, 6.539], [8.613, 9.366, 8.134], [7.453, 5.2, 3.222], [6.201, 0.453, 8.437], [9.426, 4.288, 5.495], [2.109, 5.206, 8.59], [7.063, 7.578, 5.3], [9.929, 8.662, 4.785], [4.993, 4.375, 8.722], [1.075, 2.363, 8.949]], "Y": [[4.159, 7.561, 6.538], [2.84, 3.833, 6.026]]}}, "run_times": ["a learned potential's quench at 7 K/ps in LAMMPS, 4 melts to a run, 4 runs (398 to 403 atoms): 4,520 to 4,750 s each on 4 vCPUs (AMD EPYC).", "a learned potential's quench of 6 small cells in LAMMPS (79 atoms): 179 s on 4 vCPUs (AMD EPYC).", "r²SCAN relaxation, 6 runs (79 atoms): 18 to 70 s each on 16 vCPUs (AMD EPYC, Intel Xeon).", "r²SCAN single point, 6 runs (79 atoms): 5 to 17 s each on 16 vCPUs (AMD EPYC, Intel Xeon).", "HSE06 single point, 6 runs (79 atoms): 15 to 51 s each on 16 vCPUs (AMD EPYC, Intel Xeon)."]}